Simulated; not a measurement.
{"material": "Cmcm YSi(010) on C2/c Bi₂Se₃O₁₀(110)", "family": "metals on semiconductors and insulators", "design": {"substrate": "Bi2Se3O10", "film": "YSi", "fit": 1}, "method": "One abrupt interface between two stoichiometric slabs in vacuum, at 0 K, with the film strained to the substrate. Indices are on the axes of each space group's standard setting. Each crystal was relaxed beforehand in r²SCAN+rVV10 in VASP. The learned potential PET-MAD ranked its faces and endings, and with D3 chose the arrangement, and but for magnetic metals and some other magnets set the film's thinning and inner displacements and each slab's far face, which DFT holds as they are. r²SCAN+rVV10 in our DFT code (PAW, 480 eV, dipole correction) relaxed up to 6 Å on each side of the interface, and the same atoms of each slab alone, for up to three pairs of endings. The values are those of the pair with the highest work of separation less the cost of its two cuts, which is the potential's less what the bare slabs gain in DFT. Band edges are those of the unstrained bulk crystals in HSE06, plus any spin–orbit shift, lined up by the atoms' potentials in each slab's middle, and followed to the interface along any field there. The spin–orbit shifts of Bi₂Se₃O₁₀ are HSE06's own, on that build. They're how far the whole zone's edges move, against the mean potential, when the coupling is turned on.", "check_against_measurements": {"summary": "The barriers were compared with published measurements on 249 pairs, whatever face was measured and with a pair's two barriers related by its measured gap, and were 0.45 eV off for electrons and 0.53 for holes (root mean square), with the largest misses on wide gaps. Their differences between two substrates under one metal beat predicting none, though for electrons only narrowly without the gaps of over 5 eV, but those between two metals on one substrate didn't: they were 0.44 eV off against 0.38, though 70% of those measured at 0.2 eV or more had the right sign. The works were compared with those of 62 pairs, mostly from liquid drops on ceramics or glass and then raised by 28% (the median by which the solid metals' calculated surface energies exceed their liquids' measured surface tensions), and were 0.76 J/m² too high on average, most of all on nitrides, SiC and diamond, and their differences were worse than predicting none (1.04 against 0.54 J/m²). The dipole is unchecked. Where two metals' barriers were calculated to differ by 0.65 eV or more, the measured difference was typically a third of that, so a ranking of metals is the calculation's, and may not hold in real contacts. The 25 electron barriers that were calculated at 0.6 eV or less, with 1.5 eV or more for holes, were 0.5 eV too low on average. About a fifth of the library was added after this comparison: most of its magnets, ordered alloys and semimetals, every crystal of over 24 atoms, and those with Pr, Nd or a noble gas. Eleven electron barriers with those metals, seven of them Cr's, were then 0.77 eV off, or 0.43 without Cr on BN, which was 2.2 eV too low. Three more were stopped unfinished.", "properties": {"electron barrier": {"bar": "missed, with an error in a change of substrate of 0.63 eV, against a bar of 0.40 and 1.31 for predicting no change", "least_change_taken_as_resolved": "0.65 eV"}, "hole barrier": {"bar": "missed, with an error in a change of substrate of 0.80 eV, against a bar of 0.40 and 1.71 for predicting no change", "least_change_taken_as_resolved": "0.8 eV"}}, "failed": {"a barrier's change between two metals on one substrate": "an error of 0.44 eV, against a bar of 0.40 and 0.38 for predicting no change", "work of separation": "an error in a change of 1.04 J/m², against a bar of 0.45 and 0.54 for predicting no change"}}, "known_limit": "Against measurements of liquid metals on crystals with a gap, this method's works of separation did worse than predicting no change. They are those of ideal, clean faces, and can be many times the measured ones, above all on diamond, SiC and nitrides. Our DFT code often warns that a k-mesh, which is shifted off Γ, lacks the crystal's symmetry. For 107 bulk crystals with that warning, the HSE06 gaps were within 0.1 eV of VASP's. Its effect on the slabs is untested.", "warnings": ["Only those faces of Bi₂Se₃O₁₀ that have small cells were tried, so it may have one of lower energy.", "Nothing tests how far the two crystals would react in time, or whether this interface could be grown. Other faces, endings or oxygen contents can give very different values."], "caution": "Some of these results are doubtful; see the notes after them.", "substrate": {"formula": "Bi2Se3O10", "space_group": "C2/c", "lattice_lengths_A": [15.754, 7.417, 8.029], "face": "(110)", "cells_in_the_ending": 1, "outer_planes_before_relaxing": "O, O at 0.3 Å, Se at 0.6 Å, O at 1.0 Å (the cut goes through a plane of O₂, and leaves it partly filled, with O)", "on_the_relaxed_bare_face": "each element's outermost atom lies at a depth of 0.0 Å for O, 0.4 Å for Se and 1.9 Å for Bi", "hse06_gap_eV": 4.45, "r2scan_rvv10_gap_without_spin_orbit_coupling_eV": 3.95, "spin_orbit_coupling_included": true, "bare_ionisation_energy_eV": 7.98, "bare_electron_affinity_eV": 3.53}, "film": {"formula": "YSi", "space_group": "Cmcm", "lattice_lengths_A": [4.276, 10.526, 3.837], "face": "(010)", "cells_in_the_ending": 1, "outer_planes_before_relaxing": "Y, Si at 0.7 Å, Si at 2.3 Å, Y at 3.0 Å", "on_the_relaxed_bare_face": "each element's outermost atom lies at a depth of 0.0 Å for Y and 0.6 Å for Si", "note": "The lattice lengths are the unstrained crystal's, and the bare levels the strained film's.", "bare_work_function_eV": 2.51}, "fit": "8 cells of YSi(010) on 2 of Bi₂Se₃O₁₀(110), with [100] along [1-10], in 131.0 Å² and 276 atoms; the film is strained by +4.5% and −4.5% in the plane and +0.3% along its normal", "values": {"electron_barrier_eV": 0.73, "hole_barrier_eV": 3.72, "work_of_separation_J_per_m2": 2.18, "shortest_distance_across_A": 2.03, "interface_dipole_eV": -1.75}, "standard_errors": {}, "definitions": {"electron_barrier_eV": "The substrate's conduction edge less the Fermi level.", "hole_barrier_eV": "The Fermi level less the substrate's valence edge.", "work_of_separation_J_per_m2": "The energy to part the interface into two relaxed slabs, with the film still strained.", "shortest_distance_across_A": "The shortest distance between an atom of the substrate and one of the film.", "interface_dipole_eV": "How far joining raises the film's levels against the substrate's, from where a common vacuum level puts them."}, "search": ["the learned potential PET-MAD, with D3's dispersion, relaxed 32 placings, and has a work of separation of 2.16 J/m² for this one", "Bi₂Se₃O₁₀ ends, before relaxing and in one cell of its face, in O, O at 0.3 Å, Se at 0.6 Å, O at 1.0 Å (the cut goes through a plane of O₂, and leaves it partly filled, with O)", "YSi ends, before relaxing and in one cell of its face, in Y, Si at 0.7 Å, Si at 2.3 Å, Y at 3.0 Å"], "other_endings": [], "bonding": "shortest distance across 2.03 Å (Y–O, the film's atom first); contacts within 1.17 times their covalent radii and 0.7 Å of both atoms' shortest: Y–O 9.9 per nm² at 2.03–2.66 Å, Si–Se 0.8 per nm² at 2.68 Å, Y–Se 0.8 per nm² at 2.70 Å, Si–Bi 0.8 per nm² at 2.89 Å", "structure": {"cell_A": [[-3.039, 8.159, 0.0], [-13.018, -8.159, 0.0], [0.0, 0.0, 50.4]], "symbols": "O O Se O Bi Se O O O O Se O O O Bi Bi O O O Se O O O O Se Bi O Se O O O O Se O Bi Se O O O O Se O O O Bi Bi O O O Se O O O O Se Bi O Se O O O O Se O Bi Se O O O O Se O O O Bi Bi O O O Se O O O O Se Bi O Se O O O O Se O Bi Se O O O O Se O O O Bi Bi O O O Se O O O O Se Bi O Se O O O O Se O Bi Se O O O O Se O O O Bi Bi O O O Se O O O O Se Bi O Se O O O O Se O Bi Se O O O O Se O O O Bi Bi O O O Se O O O O Se Bi O Se O O Y Si Si Y Y Si Si Y Y Si Si Y Y Si Si Y Y Si Si Y Y Si Si Y Y Si Si Y Y Si Si Y Y Si Si Y Y Si Si Y Y Si Si Y Y Si Si Y Y Si Si Y Y Si Si Y Y Si Si Y Y Si Si Y Y Si Si Y Y Si Si Y Y Si Si Y Y Si Si Y Y Si Si Y Y Si Si Y Y Si Si Y Y Si Si Y", "substrate_atoms": 180, "positions_from_the_learned_potential_A": [[-1.88, 3.97, 7.45], [-7.41, 4.83, 8.06], [-5.93, -2.82, 7.87], [-4.75, 4.72, 8.72], [-3.01, 3.43, 9.32], [-5.07, 6.4, 8.88], [-3.49, 0.77, 9.22], [-3.56, 6.99, 9.31], [-6.11, -0.12, 9.22], [-6.4, -2.96, 9.61], [-4.95, 0.8, 9.94], [-0.91, 2.33, 10.0], [-5.36, 2.4, 9.95], [-5.97, 6.28, 10.36], [-6.91, 4.25, 10.52], [-7.16, -1.37, 11.03], [-3.29, 4.76, 11.32], [-0.87, 0.13, 11.68], [-5.0, 0.24, 11.5], [-1.03, 1.76, 11.56], [-5.05, -2.7, 12.11], [-7.87, 2.53, 12.38], [-5.62, 4.17, 12.43], [-2.55, 2.01, 12.14], [-4.02, 4.43, 12.87], [-3.19, -0.47, 12.95], [-4.12, 6.11, 13.38], [-8.06, 4.95, 13.78], [-6.81, -0.14, 13.79], [-6.68, -2.99, 14.1], [-4.39, 1.03, 14.11], [-4.26, -1.81, 14.41], [-6.05, 1.26, 14.42], [-1.96, 0.1, 14.82], [-2.93, 6.66, 15.24], [-2.03, 1.76, 15.41], [-3.68, 4.23, 15.75], [-8.4, 1.88, 15.78], [-6.42, 3.77, 15.99], [-5.97, 0.76, 16.11], [-5.05, 4.41, 16.66], [-6.11, -2.19, 16.7], [-5.13, 6.05, 16.86], [-2.79, 1.45, 16.91], [-3.91, -0.52, 17.16], [-7.16, 1.93, 17.65], [-0.25, -0.03, 17.9], [-8.97, 3.53, 17.95], [-4.96, 3.6, 18.11], [-6.02, -2.99, 18.15], [-5.1, 0.66, 18.7], [-4.65, -2.36, 18.83], [-2.67, -0.47, 19.04], [-2.4, 5.34, 19.06], [-1.01, -0.34, 19.4], [-3.15, 2.91, 19.57], [-1.08, 1.32, 19.99], [-5.02, 0.16, 20.39], [-6.81, 3.23, 20.4], [-6.68, 0.38, 20.7], [-4.39, 4.4, 20.71], [-4.26, 1.56, 21.02], [-6.05, 4.63, 21.03], [-1.96, 3.47, 21.43], [-8.0, 1.86, 21.76], [-1.98, 5.19, 21.88], [-3.67, 7.58, 22.36], [-5.51, -2.84, 22.54], [-3.27, -1.05, 22.85], [-6.01, 4.06, 22.73], [-1.89, -0.31, 23.37], [-4.34, 0.75, 25.05], [-2.03, 1.35, 23.38], [-2.96, 4.84, 23.4], [-3.86, 2.76, 23.5], [-7.22, 5.19, 24.26], [-8.53, 3.62, 25.16], [-3.93, -1.57, 26.46], [-1.58, -0.85, 24.91], [-4.08, 0.05, 26.51], [-5.26, 3.87, 25.17], [-2.78, 0.75, 27.3], [-2.77, 3.21, 25.5], [-5.42, 0.39, 27.45], [-9.33, 2.51, 26.15], [-3.01, 5.65, 25.49], [-9.35, 3.22, 27.8], [-5.1, 3.3, 26.79], [-6.67, 3.5, 27.32], [-4.37, 4.73, 27.44], [-6.87, -4.19, 7.45], [-12.4, -3.33, 8.06], [-13.96, -2.82, 7.87], [-9.74, -3.44, 8.72], [-8.0, -4.72, 9.32], [-10.06, -1.76, 8.88], [-11.52, 0.77, 9.22], [-8.55, -1.16, 9.31], [-14.14, -0.12, 9.22], [-14.42, -2.96, 9.61], [-12.98, 0.8, 9.94], [-8.94, 2.33, 10.0], [-10.35, -5.76, 9.95], [-10.96, -1.88, 10.36], [-11.9, -3.91, 10.52], [-15.19, -1.37, 11.03], [-8.28, -3.4, 11.32], [-8.9, 0.13, 11.68], [-13.03, 0.24, 11.5], [-9.06, 1.76, 11.56], [-13.07, -2.7, 12.11], [-12.86, -5.63, 12.38], [-10.61, -3.99, 12.43], [-10.58, 2.01, 12.14], [-9.01, -3.73, 12.87], [-11.22, -0.47, 12.95], [-9.11, -2.05, 13.38], [-13.05, -3.21, 13.78], [-14.83, -0.14, 13.79], [-14.71, -2.99, 14.1], [-12.42, 1.03, 14.11], [-12.29, -1.81, 14.41], [-11.03, -6.9, 14.42], [-9.98, 0.1, 14.82], [-7.92, -1.5, 15.24], [-10.06, 1.76, 15.41], [-8.67, -3.93, 15.75], [-13.39, -6.27, 15.78], [-11.4, -4.39, 15.99], [-14.0, 0.76, 16.11], [-10.04, -3.75, 16.66], [-14.14, -2.19, 16.7], [-10.12, -2.11, 16.86], [-10.82, 1.45, 16.91], [-11.94, -0.52, 17.16], [-12.15, -6.23, 17.65], [-8.28, -0.03, 17.9], [-13.96, -4.63, 17.95], [-9.95, -4.55, 18.11], [-14.05, -2.99, 18.15], [-13.13, 0.66, 18.7], [-12.68, -2.36, 18.83], [-10.7, -0.47, 19.04], [-7.39, -2.82, 19.06], [-9.04, -0.34, 19.4], [-11.18, 2.91, 19.57], [-9.11, 1.32, 19.99], [-13.05, 0.16, 20.39], [-11.8, -4.93, 20.4], [-14.71, 0.38, 20.7], [-9.38, -3.75, 20.71], [-12.29, 1.56, 21.02], [-11.03, -3.53, 21.03], [-9.98, 3.47, 21.43], [-12.88, -6.28, 21.75], [-7.16, -3.07, 22.07], [-8.2, -0.39, 22.7], [-13.48, -2.74, 22.44], [-10.77, -1.21, 22.91], [-11.05, -4.15, 22.67], [-9.55, -0.37, 23.67], [-12.07, -7.04, 24.44], [-9.88, 1.27, 23.72], [-7.92, -3.43, 23.54], [-9.01, -5.4, 23.9], [-11.63, -2.99, 24.42], [-13.38, -4.46, 24.74], [-14.16, -1.31, 25.14], [-9.35, -1.0, 25.17], [-14.1, 0.35, 25.45], [-10.46, -4.55, 25.1], [-12.53, 0.75, 25.31], [-10.96, 2.89, 25.9], [-14.6, 0.47, 27.05], [-14.13, -4.99, 26.12], [-7.37, -1.77, 27.17], [-14.39, -3.44, 26.96], [-9.47, -3.35, 27.36], [-12.27, -4.74, 27.9], [-10.89, -2.11, 27.8], [-0.58, 1.37, 42.95], [-12.54, -4.24, 42.33], [-1.34, 3.41, 40.77], [-13.3, -2.2, 40.05], [-1.33, 3.41, 37.76], [-11.77, -6.28, 37.07], [-2.09, 5.45, 35.48], [-12.54, -4.24, 34.79], [-0.55, 1.36, 32.47], [-12.54, -4.27, 31.85], [-1.39, 3.4, 30.35], [-12.8, -2.87, 28.57], [-2.1, 5.45, 42.95], [-14.06, -0.16, 42.33], [-2.86, 7.49, 40.77], [-11.78, -6.28, 40.05], [-2.85, 7.49, 37.76], [-13.29, -2.2, 37.07], [-0.57, 1.37, 35.48], [-14.06, -0.16, 34.79], [-2.05, 5.48, 32.47], [-14.05, -0.14, 31.72], [-2.9, 7.53, 30.25], [-11.63, -6.38, 28.9], [-4.22, 0.35, 42.95], [-3.16, 2.9, 42.33], [-4.97, 2.39, 40.77], [-3.91, 4.94, 40.05], [-4.97, 2.39, 37.76], [-2.39, 0.86, 37.07], [-5.73, 4.43, 35.48], [-3.15, 2.9, 34.79], [-4.21, 0.35, 32.51], [-3.16, 2.92, 31.87], [-4.95, 2.43, 30.34], [-3.86, 4.94, 29.54], [-5.74, 4.43, 42.95], [-4.68, 6.98, 42.33], [-3.45, -1.69, 40.77], [-2.39, 0.86, 40.05], [-3.45, -1.69, 37.76], [-3.91, 4.94, 37.07], [-4.21, 0.35, 35.48], [-4.67, 6.98, 34.79], [-5.76, 4.45, 32.49], [-4.69, 7.0, 31.78], [-3.49, -1.7, 30.25], [-2.42, 0.86, 29.49], [-7.85, -0.67, 42.95], [-6.79, 1.88, 42.33], [-8.6, 1.37, 40.77], [-7.55, 3.92, 40.05], [-8.6, 1.37, 37.76], [-6.02, -0.16, 37.07], [-9.36, 3.41, 35.48], [-6.79, 1.88, 34.79], [-7.86, -0.67, 32.51], [-6.79, 1.88, 31.85], [-8.57, 1.36, 30.32], [-7.7, 3.9, 29.2], [-9.37, 3.41, 42.95], [-5.27, -2.2, 42.33], [-7.08, -2.71, 40.77], [-6.03, -0.16, 40.05], [-7.08, -2.71, 37.76], [-7.54, 3.92, 37.07], [-7.84, -0.67, 35.48], [-5.27, -2.2, 34.79], [-9.36, 3.4, 32.46], [-5.27, -2.19, 31.8], [-7.06, -2.69, 30.29], [-6.08, -0.07, 29.53], [-11.48, -1.69, 42.95], [-10.42, 0.86, 42.33], [-12.24, 0.35, 40.77], [-11.18, 2.9, 40.05], [-12.24, 0.35, 37.76], [-9.66, -1.18, 37.07], [-9.96, -5.77, 35.48], [-10.42, 0.86, 34.79], [-11.5, -1.71, 32.41], [-10.44, 0.86, 31.75], [-12.19, 0.27, 30.17], [-11.1, 2.97, 29.27], [-9.97, -5.77, 42.95], [-8.9, -3.22, 42.33], [-10.72, -3.73, 40.77], [-9.66, -1.18, 40.05], [-10.72, -3.73, 37.76], [-11.18, 2.9, 37.07], [-11.48, -1.69, 35.48], [-8.9, -3.22, 34.79], [-9.93, -5.81, 32.45], [-8.88, -3.24, 31.84], [-10.66, -3.88, 30.44], [-9.66, -1.26, 29.41]], "relaxed_positions_A": [[-1.88, 3.97, 7.45], [-7.41, 4.83, 8.06], [-5.93, -2.82, 7.87], [-4.75, 4.72, 8.72], [-3.01, 3.43, 9.32], [-5.07, 6.4, 8.88], [-3.49, 0.77, 9.22], [-3.56, 6.99, 9.31], [-6.11, -0.12, 9.22], [-6.4, -2.96, 9.61], [-4.95, 0.8, 9.94], [-0.91, 2.33, 10.0], [-5.36, 2.4, 9.95], [-5.97, 6.28, 10.36], [-6.91, 4.25, 10.52], [-7.16, -1.37, 11.03], [-3.29, 4.76, 11.32], [-0.87, 0.13, 11.68], [-5.0, 0.24, 11.5], [-1.03, 1.76, 11.56], [-5.05, -2.7, 12.11], [-7.87, 2.53, 12.38], [-5.62, 4.17, 12.43], [-2.55, 2.01, 12.14], [-4.02, 4.43, 12.87], [-3.19, -0.47, 12.95], [-4.12, 6.11, 13.38], [-8.06, 4.95, 13.78], [-6.81, -0.14, 13.79], [-6.68, -2.99, 14.1], [-4.39, 1.03, 14.11], [-4.26, -1.81, 14.41], [-6.05, 1.26, 14.42], [-1.96, 0.1, 14.82], [-2.93, 6.66, 15.24], [-2.03, 1.76, 15.41], [-3.68, 4.23, 15.75], [-8.4, 1.88, 15.78], [-6.42, 3.77, 15.99], [-5.97, 0.76, 16.11], [-5.05, 4.41, 16.66], [-6.11, -2.19, 16.7], [-5.13, 6.05, 16.86], [-2.79, 1.45, 16.91], [-3.91, -0.52, 17.16], [-7.16, 1.93, 17.65], [-0.25, -0.03, 17.9], [-8.97, 3.53, 17.95], [-4.96, 3.6, 18.11], [-6.02, -2.99, 18.15], [-5.1, 0.66, 18.7], [-4.65, -2.36, 18.83], [-2.67, -0.47, 19.04], [-2.4, 5.34, 19.06], [-1.01, -0.34, 19.4], [-3.15, 2.91, 19.57], [-1.08, 1.32, 19.99], [-5.02, 0.16, 20.39], [-6.81, 3.23, 20.4], [-6.68, 0.38, 20.7], [-4.39, 4.4, 20.71], [-4.26, 1.56, 21.02], [-6.05, 4.63, 21.03], [-1.96, 3.47, 21.43], [-8.01, 1.91, 21.82], [-1.99, 5.21, 21.9], [-3.69, 7.66, 22.3], [-5.51, -2.79, 22.45], [-3.29, -1.01, 22.74], [-6.09, 4.07, 22.69], [-1.92, -0.33, 23.33], [-4.46, 0.83, 24.94], [-1.99, 1.34, 23.46], [-2.98, 4.91, 23.31], [-3.82, 2.77, 23.69], [-7.28, 5.11, 24.3], [-8.21, 3.17, 24.89], [-4.18, -1.49, 26.3], [-1.65, -0.98, 24.81], [-4.23, 0.13, 26.41], [-5.4, 3.95, 25.04], [-2.88, 0.72, 27.17], [-2.94, 3.39, 25.51], [-5.54, 0.53, 27.33], [-9.28, 2.25, 25.88], [-2.91, 5.59, 25.53], [-9.18, 2.67, 27.59], [-5.19, 3.48, 26.71], [-6.76, 3.79, 27.19], [-4.49, 4.98, 27.24], [-6.87, -4.19, 7.45], [-12.4, -3.33, 8.06], [-13.96, -2.82, 7.87], [-9.74, -3.44, 8.72], [-8.0, -4.72, 9.32], [-10.06, -1.76, 8.88], [-11.52, 0.77, 9.22], [-8.55, -1.16, 9.31], [-14.14, -0.12, 9.22], [-14.42, -2.96, 9.61], [-12.98, 0.8, 9.94], [-8.94, 2.33, 10.0], [-10.35, -5.76, 9.95], [-10.96, -1.88, 10.36], [-11.9, -3.91, 10.52], [-15.19, -1.37, 11.03], [-8.28, -3.4, 11.32], [-8.9, 0.13, 11.68], [-13.03, 0.24, 11.5], [-9.06, 1.76, 11.56], [-13.07, -2.7, 12.11], [-12.86, -5.63, 12.38], [-10.61, -3.99, 12.43], [-10.58, 2.01, 12.14], [-9.01, -3.73, 12.87], [-11.22, -0.47, 12.95], [-9.11, -2.05, 13.38], [-13.05, -3.21, 13.78], [-14.83, -0.14, 13.79], [-14.71, -2.99, 14.1], [-12.42, 1.03, 14.11], [-12.29, -1.81, 14.41], [-11.03, -6.9, 14.42], [-9.98, 0.1, 14.82], [-7.92, -1.5, 15.24], [-10.06, 1.76, 15.41], [-8.67, -3.93, 15.75], [-13.39, -6.27, 15.78], [-11.4, -4.39, 15.99], [-14.0, 0.76, 16.11], [-10.04, -3.75, 16.66], [-14.14, -2.19, 16.7], [-10.12, -2.11, 16.86], [-10.82, 1.45, 16.91], [-11.94, -0.52, 17.16], [-12.15, -6.23, 17.65], [-8.28, -0.03, 17.9], [-13.96, -4.63, 17.95], [-9.95, -4.55, 18.11], [-14.05, -2.99, 18.15], [-13.13, 0.66, 18.7], [-12.68, -2.36, 18.83], [-10.7, -0.47, 19.04], [-7.39, -2.82, 19.06], [-9.04, -0.34, 19.4], [-11.18, 2.91, 19.57], [-9.11, 1.32, 19.99], [-13.05, 0.16, 20.39], [-11.8, -4.93, 20.4], [-14.71, 0.38, 20.7], [-9.38, -3.75, 20.71], [-12.29, 1.56, 21.02], [-11.03, -3.53, 21.03], [-9.98, 3.47, 21.43], [-12.92, -6.28, 21.83], [-7.13, -3.01, 22.01], [-8.19, -0.38, 22.69], [-13.51, -2.75, 22.54], [-10.79, -1.2, 22.53], [-11.08, -4.07, 22.68], [-9.68, -0.37, 23.42], [-11.93, -7.09, 24.32], [-10.02, 1.26, 23.39], [-7.89, -3.31, 23.48], [-9.06, -5.23, 23.9], [-11.59, -2.74, 24.55], [-13.41, -4.0, 25.32], [-13.99, -1.14, 25.6], [-9.7, -1.02, 24.93], [-14.02, 0.52, 25.53], [-10.31, -4.2, 25.2], [-12.47, 1.0, 25.33], [-10.74, 3.04, 25.64], [-14.62, 1.01, 27.0], [-13.91, -4.75, 26.74], [-7.1, -2.36, 27.43], [-14.78, -3.34, 27.46], [-9.43, -3.75, 27.89], [-12.52, -4.45, 27.77], [-11.56, -1.5, 27.63], [-0.54, 1.3, 42.86], [-12.49, -4.31, 42.24], [-1.29, 3.34, 40.67], [-13.25, -2.27, 39.96], [-1.29, 3.34, 37.67], [-11.73, -6.35, 36.98], [-2.05, 5.38, 35.39], [-12.49, -4.31, 34.69], [-0.51, 1.3, 32.38], [-12.5, -4.32, 31.79], [-1.32, 3.32, 30.29], [-13.06, -2.35, 28.71], [-2.06, 5.38, 42.86], [-14.01, -0.23, 42.24], [-2.81, 7.42, 40.67], [-11.73, -6.35, 39.96], [-2.81, 7.42, 37.67], [-13.25, -2.27, 36.98], [-0.53, 1.3, 35.39], [-14.01, -0.23, 34.69], [-2.02, 5.41, 32.35], [-14.04, -0.18, 31.71], [-2.81, 7.49, 30.1], [-11.7, -6.19, 29.0], [-4.17, 0.28, 42.86], [-3.11, 2.83, 42.24], [-4.92, 2.32, 40.67], [-3.87, 4.87, 39.96], [-4.92, 2.32, 37.67], [-2.34, 0.79, 36.98], [-5.68, 4.36, 35.39], [-3.11, 2.83, 34.69], [-4.15, 0.28, 32.4], [-3.11, 2.84, 31.77], [-4.88, 2.38, 30.18], [-3.68, 4.88, 29.3], [-5.69, 4.36, 42.86], [-4.63, 6.91, 42.24], [-3.4, -1.76, 40.67], [-2.35, 0.79, 39.96], [-3.4, -1.76, 37.67], [-3.86, 4.87, 36.98], [-4.16, 0.28, 35.39], [-4.63, 6.91, 34.69], [-5.67, 4.38, 32.37], [-4.61, 6.92, 31.65], [-3.41, -1.77, 30.12], [-2.37, 0.81, 29.33], [-7.8, -0.74, 42.86], [-6.74, 1.81, 42.24], [-8.56, 1.3, 40.67], [-7.5, 3.85, 39.96], [-8.56, 1.3, 37.67], [-5.98, -0.23, 36.98], [-9.32, 3.34, 35.39], [-6.74, 1.81, 34.69], [-7.81, -0.75, 32.38], [-6.71, 1.82, 31.74], [-8.51, 1.2, 30.26], [-7.63, 3.8, 29.15], [-9.32, 3.34, 42.86], [-5.22, -2.27, 42.24], [-7.04, -2.78, 40.67], [-5.98, -0.23, 39.96], [-7.04, -2.78, 37.67], [-7.5, 3.85, 36.98], [-7.8, -0.74, 35.39], [-5.22, -2.27, 34.69], [-9.28, 3.31, 32.38], [-5.18, -2.27, 31.71], [-7.02, -2.81, 30.28], [-6.04, -0.17, 29.4], [-11.44, -1.76, 42.86], [-10.38, 0.79, 42.24], [-12.19, 0.28, 40.67], [-11.14, 2.83, 39.96], [-12.19, 0.28, 37.67], [-9.61, -1.25, 36.98], [-9.91, -5.84, 35.39], [-10.38, 0.79, 34.69], [-11.45, -1.75, 32.3], [-10.4, 0.79, 31.74], [-12.24, 0.33, 30.21], [-10.86, 2.67, 29.17], [-9.92, -5.83, 42.86], [-8.86, -3.29, 42.24], [-10.67, -3.8, 40.67], [-9.62, -1.25, 39.96], [-10.67, -3.8, 37.67], [-11.13, 2.83, 36.98], [-11.43, -1.76, 35.39], [-8.86, -3.29, 34.69], [-9.92, -5.83, 32.35], [-8.85, -3.3, 31.79], [-10.65, -3.78, 30.28], [-9.93, -1.18, 28.84]], "largest_force_eV_per_A": 0.059}, "notes_on_the_results": {"warnings": ["Bi₂Se₃O₁₀'s bare levels, and so the dipole, are those of its partly filled plane, and may be far from a real surface's. So may the line-up, where the crystals hardly bond.", "The joined cell has rearranged, moving an atom of O in Bi₂Se₃O₁₀ by 2.9 Å, and another search could end elsewhere.", "The crystals have begun to react or mix, and the values include that. These atoms have lost at least half of their shortest bonds to their own crystal, and are bonded to the other: 1 Bi of Bi₂Se₃O₁₀ (from O to Si), 1 Se of Bi₂Se₃O₁₀ (from O to Si) and 1 O of Bi₂Se₃O₁₀ (from Se to Y).", "The comparison with measurements had no search of the whole zone, and took every spin–orbit shift from r²SCAN, so it doesn't test how the edges of Bi₂Se₃O₁₀ are found here."]}, "run_times": ["structure search with the learned potential PET-MAD and D3 (276 atoms): 1,338 s on 16 vCPUs (AMD EPYC).", "r²SCAN+rVV10 potentials and edges of a bulk crystal in our DFT code (30 atoms): 12 s on 16 vCPUs (AMD EPYC).", "HSE06 band edges of a bulk crystal in our DFT code (30 atoms): 10 s on 60 vCPUs (AMD EPYC).", "r²SCAN+rVV10 relaxation of a slab in our DFT code, 2 runs (180 to 276 atoms): 221 to 2,694 s each on 16 vCPUs (AMD EPYC).", "r²SCAN+rVV10 single point of a slab in our DFT code (276 atoms): 309 s on 60 vCPUs (AMD EPYC).", "r²SCAN+rVV10 single point of a slab in our DFT code (180 atoms): 281 s on 16 vCPUs (AMD EPYC).", "r²SCAN+rVV10 relaxation of a slab in our DFT code (96 atoms): 323 s on 16 vCPUs (AMD EPYC).", "r²SCAN+rVV10 single point of a slab in our DFT code (96 atoms): 262 s on 16 vCPUs (AMD EPYC).", "HSE06 band edges of Bi₂Se₃O₁₀, at listed points and over the zone, in our DFT code (30 atoms): 31 s on 16 vCPUs (Intel Xeon).", "HSE06 band edges of Bi₂Se₃O₁₀ over the zone, without and with spin–orbit coupling, each started from r²SCAN, in our DFT code (30 atoms): 659 s on 16 vCPUs (Intel Xeon)."]}